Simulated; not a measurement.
{"formula": "Na2CuH3", "space_group": "Cmce", "property": "band gap", "method": {"name": "HSE06, without phonons or spin–orbit coupling, but for the values that name the coupling", "program": "dft", "known_error": "In our tests on 80 compounds of Cu or Ag, HSE06 missed the measured gap by 0.35 eV on average, and was usually too narrow."}, "notes": ["HSE06's band edges were sought on its k-mesh, at points where the ground state's bands lie at or near their edges, and where its own levels pointed to a narrower gap. So a place that symmetry doesn't fix is usually taken from those bands, and is only rough.", "Coordinates of k are in the reciprocal axes of the conventional cell."], "caution": "The crystal's structure or ground state is in some doubt; see the notes after the results.", "structure": {"cell": {"a": 5.058, "b": 9.865, "c": 11.423}, "sites": [["Na", "8f", 0, 0.0472, 0.1527], ["Na", "8f", 0, 0.1508, 0.5708], ["Cu", "8f", 0, 0.2462, 0.3298], ["H", "8e", 0.25, 0.303, 0.25], ["H", "8f", 0, 0.0868, 0.366], ["H", "8f", 0, 0.1553, 0.9456]], "relaxed_in": "r²SCAN", "starting_structure": "a guess, made by putting other elements into another crystal's structure, and relaxing or resizing it with learned potentials"}, "values": {"band_gap_eV": 3.65, "gap_type": "indirect", "valence_top_at": "Γ", "conduction_bottom_at": "near k = (0.45, 0.18, 0)", "least_direct_gap_eV": 3.76, "least_direct_gap_at": "Γ", "band_gap_with_spin_orbit_eV": 3.64}, "ground_state": {"method": "r²SCAN", "program": "dft", "energy_above_hull_meV_per_atom": 0, "band_gap_eV": 2.89, "magnetic_order": "none"}, "notes_on_the_results": {"notes": ["The gap with spin–orbit coupling is HSE06's, less the 0.01 eV that the coupling takes from the gap in r²SCAN on this structure.", "The remaining notes are on the crystal's structure and ground state.", "Learned potentials relaxed some other structures of this formula and put them higher, and DFT didn't calculate them, so one may still be lower."]}, "run_times": {"this_property": ["HSE06 single point with band energies (24 atoms, 30 k-points, bands at 5 k-points): 27 s on 16 vCPUs (Intel Xeon).", "r²SCAN+SOC single point with band energies (24 atoms, 30 k-points, with a search for the band edges over many further k-points): 11 s on 16 vCPUs (AMD EPYC).", "Together these used 10 vCPU-minutes.", "Of these, the runs added for a study of the band edges with spin–orbit coupling (methods run: r²SCAN+SOC) used 2.9 vCPU-minutes.", "A calculation may also rest on runs that weren't added for it."]}}